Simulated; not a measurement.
{"series": "Adsorption of compounds of Mo on a free monolayer of WSe₂", "what_changes": "the ligands", "about": "These values are gathered from the members' own records, and the series may have further members that aren't given here. A pair of members is compared in the methods that have both. The methods disagree on it if two put it in opposite orders, each by more than any stated margin, and it's otherwise too close to tell if one is within that margin. Signs are counted likewise. A percentage is null where the mean size is within the margin. Agreement between methods doesn't show that they're right.", "quantities": [{"quantity": "adsorption energy, in eV", "methods_and_checks": ["Plane-wave PAW DFT, with one adsorbate in a periodic slab's cell. A learned potential proposed the poses, r²SCAN+rVV10 relaxed the best, and the other functionals took its lowest structure, which they relaxed again on metals and left as it was elsewhere, so another form may be lower in them. Each value is for the lowest structure found in which the adsorbate stays whole, counted from the clean slab and the free adsorbate, and is negative for binding. A member that reacted in every start, or in effect in its lowest structure, is missing. Reactions weren't searched for and no barrier was calculated, so a member with no remark on a lower product may be only metastable too. Members can also differ in their cell, as each one's coverage shows, and unlike surfaces in their slab's thickness and in how fully they're ended."], "members": [{"member": "MoO2Cl2", "note": "0.7 per nm²; no bond to the surface; its class is unchecked against measurements", "r²SCAN+rVV10": -0.43, "rev-vdW-DF2": -0.37, "RPBE-D3": -0.55, "HSE06-D3": -0.78, "ωB97M-V": -0.5}, {"member": "MoCl5", "note": "0.7 per nm²; no bond to the surface; its class is unchecked against measurements; its own record has a doubt", "r²SCAN+rVV10": -0.57, "rev-vdW-DF2": -0.54, "RPBE-D3": -0.74, "HSE06-D3": -0.88}, {"member": "MoF6", "note": "0.7 per nm²; no bond to the surface; its class is unchecked against measurements; its own record has a doubt", "r²SCAN+rVV10": -0.41, "rev-vdW-DF2": -0.38, "RPBE-D3": -0.51, "HSE06-D3": -0.49}, {"member": "Mo(CO)6", "note": "0.7 per nm²; no bond to the surface; its class is unchecked against measurements", "r²SCAN+rVV10": -0.37, "rev-vdW-DF2": -0.32, "RPBE-D3": -0.45, "HSE06-D3": -0.63, "ωB97M-V": -0.44}], "agreement": {"margin": 0.05, "all methods": {"on_each_member's_sign": {"agree": 4, "disagree": 0}, "on_each_pair's_order": {"agree": 3, "disagree": 1, "too_close_to_tell": 2}}, "rev-vdW-DF2 against r²SCAN+rVV10": {"on_each_member's_sign": {"agree": 4, "disagree": 0}, "on_each_pair's_order": {"agree": 3, "disagree": 0, "too_close_to_tell": 3}, "mean_difference": 0.0425, "mean_absolute_difference_as_percent_of_the_mean_size": 9.6, "mean_absolute_difference_in_changes_between_members_as_percent_of_their_mean_size": 17.7}, "RPBE-D3 against r²SCAN+rVV10": {"on_each_member's_sign": {"agree": 4, "disagree": 0}, "on_each_pair's_order": {"agree": 4, "disagree": 0, "too_close_to_tell": 2}, "mean_difference": -0.118, "mean_absolute_difference_as_percent_of_the_mean_size": 26.4, "mean_absolute_difference_in_changes_between_members_as_percent_of_their_mean_size": 46.8}, "HSE06-D3 against r²SCAN+rVV10": {"on_each_member's_sign": {"agree": 4, "disagree": 0}, "on_each_pair's_order": {"agree": 4, "disagree": 0, "too_close_to_tell": 2}, "mean_difference": -0.25, "mean_absolute_difference_as_percent_of_the_mean_size": 56.2, "mean_absolute_difference_in_changes_between_members_as_percent_of_their_mean_size": 138.7}, "ωB97M-V against r²SCAN+rVV10": {"on_each_member's_sign": {"agree": 2, "disagree": 0}, "on_each_pair's_order": {"agree": 1, "disagree": 0}, "mean_difference": -0.07, "mean_absolute_difference_as_percent_of_the_mean_size": 17.5, "mean_absolute_difference_in_changes_between_members_as_percent_of_their_mean_size": 0.0}}}]}